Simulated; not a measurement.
{"material": "Pm-3m Rb₃AuO(110) on F-43m CdTe(110)", "family": "junctions of semiconductors and insulators", "design": {"substrate": "CdTe", "film": "Rb3AuO", "fit": 1}, "method": "One abrupt interface between two stoichiometric slabs in vacuum, at 0 K, with the film strained to the substrate. Indices are on the axes of each space group's standard setting. Each crystal was relaxed beforehand in r²SCAN+rVV10 in VASP. The learned potential PET-MAD ranked its faces and endings, and with D3 chose the arrangement, and but for magnetic metals and some other magnets set the film's thinning and inner displacements and each slab's far face, which DFT holds as they are. r²SCAN+rVV10 in our DFT code (PAW, 480 eV, dipole correction) relaxed up to 6 Å on each side of the interface, and the same atoms of each slab alone, for up to three pairs of endings. The values are those of the pair with the highest work of separation less the cost of its two cuts, which is the potential's less what the bare slabs gain in DFT. Band edges are those of the unstrained bulk crystals in HSE06, plus any spin–orbit shift from r²SCAN in VASP, lined up by the atoms' potentials in each slab's middle, and followed to the interface along any field there.", "check_against_measurements": {"summary": "The valence offsets were compared with published measurements on 103 pairs, whatever face was measured, and the conduction offsets on 40, many of them derived from measured gaps. They were 0.91 and 0.93 eV off (root mean square). Half of the valence offsets were within 0.38 eV, but 19 missed by over 1 eV, and the worst by 3.9 eV. Sorted afterwards, those with a face that is said to be made neutral by a partly filled plane, or with a warning of a field, did no better than predicting no change, and those with a gap of over 6 eV were about 1.2 eV off. The work and the dipole are unchecked. About a fifth of the library was added after this comparison: most of its magnets, ordered alloys and semimetals, every crystal of over 24 atoms, and those with Pr, Nd or a noble gas.", "properties": {"valence offset": {"bar": "missed, with a mean error in a change of 0.92 eV, against a bar of 0.35 and 1.76 for predicting no change", "least_change_taken_as_resolved": "0.95 eV"}, "conduction offset": {"bar": "missed, with a mean error in a change of 0.70 eV, against a bar of 0.35 and 1.42 for predicting no change", "least_change_taken_as_resolved": "0.95 eV"}}}, "known_limit": "Our DFT code often warns that a k-mesh, which is shifted off Γ, lacks the crystal's symmetry. For 107 bulk crystals with that warning, the HSE06 gaps were within 0.1 eV of VASP's. Its effect on the slabs is untested.", "warnings": ["Nothing tests how far the two crystals would react in time, or whether this interface could be grown. Other faces, endings or oxygen contents can give very different values."], "caution": "Some of these results are doubtful; see the notes after them.", "substrate": {"formula": "CdTe", "space_group": "F-43m", "lattice_lengths_A": [6.527, 6.527, 6.527], "face": "(110)", "cells_in_the_ending": 1, "outer_planes_before_relaxing": "CdTe, CdTe at 2.3 Å", "on_the_relaxed_bare_face": "each element's outermost atom lies at a depth of 0.0 Å for Te and 0.8 Å for Cd", "hse06_gap_eV": 1.29, "r2scan_rvv10_gap_without_spin_orbit_coupling_eV": 1.17, "spin_orbit_coupling_included": true, "bare_ionisation_energy_eV": 5.45, "bare_electron_affinity_eV": 4.16}, "film": {"formula": "Rb3AuO", "space_group": "Pm-3m", "lattice_lengths_A": [5.462, 5.462, 5.462], "face": "(110)", "cells_in_the_ending": 1, "outer_planes_before_relaxing": "Rb, RbAuO at 1.9 Å (the cut goes through a plane of Rb₂, and leaves it partly filled, with Rb)", "on_the_relaxed_bare_face": "each element's outermost atom lies at a depth of 0.0 Å for Rb, 1.5 Å for O and 1.7 Å for Au", "note": "The lattice lengths are the unstrained crystal's, and the bare levels the strained film's.", "hse06_gap_eV": 0.97, "r2scan_rvv10_gap_without_spin_orbit_coupling_eV": 0.21, "spin_orbit_coupling_included": true, "bare_ionisation_energy_eV": 2.05, "bare_electron_affinity_eV": 1.07}, "fit": "2 cells of Rb₃AuO(110) on 3 of CdTe(110), with [1-10] along [1-1-2], in 90.4 Å² and 120 atoms; the film is strained by +3.5% and +3.5% in the plane and −2.4% along its normal", "values": {"valence_offset_eV": 1.21, "conduction_offset_eV": 0.89, "work_of_separation_J_per_m2": 0.22, "shortest_distance_across_A": 3.47, "interface_dipole_eV": -2.2, "alignment": "staggered (type II), with the lower conduction edge in CdTe and the higher valence edge in Rb₃AuO"}, "standard_errors": {"valence_offset_eV": 0.2, "conduction_offset_eV": 0.2, "interface_dipole_eV": 0.2}, "definitions": {"valence_offset_eV": "The film's valence edge less the substrate's.", "conduction_offset_eV": "The film's conduction edge less the substrate's.", "work_of_separation_J_per_m2": "The energy to part the interface into two relaxed slabs, with the film still strained.", "shortest_distance_across_A": "The shortest distance between an atom of the substrate and one of the film.", "interface_dipole_eV": "How far joining raises the film's levels against the substrate's, from where a common vacuum level puts them.", "standard_errors": "Rough allowances for tied endings, a field in a slab, charge in r²SCAN's bands or a semimetal's gap on the k-mesh. They aren't statistical, and leave out the method's own error."}, "search": ["the learned potential PET-MAD, with D3's dispersion, relaxed 32 placings, and has a work of separation of 0.33 J/m² for this one", "CdTe ends, before relaxing and in one cell of its face, in CdTe, CdTe at 2.3 Å", "Rb₃AuO ends, before relaxing and in one cell of its face, in Rb, RbAuO at 1.9 Å (the cut goes through a plane of Rb₂, and leaves it partly filled, with Rb)"], "other_endings": [], "bonding": "shortest distance across 3.47 Å (Rb–Te, the film's atom first); contacts within 1.17 times their covalent radii and 0.7 Å of both atoms' shortest: Rb–Te 4.4 per nm² at 3.47–4.09 Å, Rb–Cd 2.2 per nm² at 3.61–3.92 Å", "structure": {"cell_A": [[4.615, 6.527, 0.0], [-9.23, 6.527, 0.0], [0.0, 0.0, 60.48]], "symbols": "Cd Te Cd Te Cd Te Cd Te Cd Te Cd Te Cd Te Cd Te Cd Te Cd Te Cd Te Cd Te Cd Te Cd Te Cd Te Cd Te Cd Te Cd Te Cd Te Cd Te Cd Te Cd Te Cd Te Cd Te Cd Te Cd Te Cd Te Cd Te Cd Te Cd Te Rb Rb Au O Rb Rb Rb Au O Rb Rb Rb Au O Rb Rb Rb Au O Rb Rb Rb Au O Rb Rb Rb Au O Rb Rb Rb Au O Rb Rb Rb Au O Rb Rb Rb Au O Rb Rb Rb Au O Rb Rb Rb Au O Rb Rb Rb Au O Rb", "substrate_atoms": 60, "positions_from_the_learned_potential_A": [[-2.31, 10.26, 8.54], [-4.62, 11.57, 7.73], [-4.62, 6.46, 10.15], [-2.31, 8.11, 10.28], [-2.31, 9.79, 12.54], [-4.62, 11.42, 12.54], [-4.62, 13.05, 14.85], [-2.31, 8.16, 14.85], [-2.31, 9.79, 17.15], [-4.62, 11.42, 17.15], [-4.62, 6.53, 19.46], [-2.31, 8.16, 19.46], [-2.31, 9.79, 21.77], [-4.62, 11.42, 21.77], [-4.62, 6.53, 24.08], [-2.31, 8.16, 24.08], [-2.3, 9.71, 26.46], [-4.63, 11.33, 26.33], [-4.46, 7.15, 27.88], [-2.3, 8.43, 29.03], [2.3, 3.73, 8.54], [-0.0, 5.04, 7.73], [-4.62, 12.99, 10.15], [-6.93, 8.11, 10.28], [2.31, 3.26, 12.54], [0.0, 4.9, 12.54], [0.0, 6.53, 14.85], [-6.92, 8.16, 14.85], [2.31, 3.26, 17.15], [0.0, 4.9, 17.15], [0.0, 0.0, 19.46], [-6.92, 8.16, 19.46], [-6.92, 9.79, 21.77], [0.0, 4.9, 21.77], [0.0, 0.0, 24.08], [-6.92, 8.16, 24.08], [2.26, 3.22, 26.4], [-0.01, 4.9, 26.41], [-0.02, 0.43, 28.01], [-6.88, 8.2, 28.77], [-2.31, 3.73, 8.54], [-4.62, 5.04, 7.73], [-0.0, 6.46, 10.15], [2.3, 8.11, 10.28], [-2.31, 3.26, 12.54], [-4.62, 4.9, 12.54], [-4.62, 6.53, 14.85], [2.31, 8.16, 14.85], [-2.31, 3.26, 17.15], [-4.62, 4.9, 17.15], [0.0, 6.53, 19.46], [2.31, 8.16, 19.46], [-2.31, 3.26, 21.77], [-4.62, 4.9, 21.77], [0.0, 6.53, 24.08], [2.31, 8.16, 24.08], [-2.29, 3.22, 26.39], [-4.61, 4.85, 26.37], [-0.06, 7.04, 28.16], [-2.3, 1.8, 28.85], [-1.85, 8.65, 52.75], [-0.98, 4.98, 51.26], [1.35, 8.29, 51.12], [-3.02, 7.0, 51.27], [-4.39, 5.06, 49.76], [-2.06, 8.35, 49.14], [1.57, 8.57, 47.55], [-0.74, 5.31, 47.55], [-0.74, 10.2, 47.55], [-1.9, 8.57, 45.66], [-4.2, 5.31, 45.66], [-0.74, 5.31, 43.78], [1.57, 8.57, 43.78], [-3.05, 6.94, 43.78], [-4.2, 5.31, 41.89], [-1.9, 8.57, 41.89], [1.57, 8.57, 40.01], [-0.74, 5.31, 40.01], [-0.74, 10.2, 40.01], [-1.9, 8.57, 38.12], [-4.2, 5.31, 38.12], [-0.74, 5.31, 36.24], [1.57, 8.57, 36.24], [-3.05, 6.94, 36.24], [-4.38, 5.14, 34.5], [-2.28, 8.32, 33.87], [1.26, 8.14, 32.54], [-1.11, 5.16, 32.74], [-0.76, 10.16, 32.54], [-4.26, 4.85, 30.63], [2.77, 5.39, 52.75], [-5.6, 8.24, 51.26], [-3.26, 11.55, 51.12], [1.6, 3.74, 51.27], [0.23, 1.8, 49.76], [2.56, 5.08, 49.14], [-3.05, 11.84, 47.55], [-5.36, 8.57, 47.55], [3.87, 6.94, 47.55], [2.72, 5.31, 45.66], [0.41, 2.04, 45.66], [-5.36, 8.57, 43.78], [-3.05, 11.84, 43.78], [1.57, 3.68, 43.78], [0.41, 2.04, 41.89], [2.72, 5.31, 41.89], [-3.05, 11.84, 40.01], [-5.36, 8.57, 40.01], [3.87, 6.94, 40.01], [2.72, 5.31, 38.12], [0.41, 2.04, 38.12], [-5.36, 8.57, 36.24], [-3.05, 11.84, 36.24], [1.57, 3.68, 36.24], [0.27, 1.67, 34.75], [2.51, 4.91, 33.93], [-3.24, 11.66, 32.18], [-5.71, 8.13, 32.74], [3.86, 6.93, 32.67], [0.26, 2.43, 31.41]], "relaxed_positions_A": [[-2.31, 10.26, 8.54], [-4.62, 11.57, 7.73], [-4.62, 6.46, 10.15], [-2.31, 8.11, 10.28], [-2.31, 9.79, 12.54], [-4.62, 11.42, 12.54], [-4.62, 13.05, 14.85], [-2.31, 8.16, 14.85], [-2.31, 9.79, 17.15], [-4.62, 11.42, 17.15], [-4.62, 6.53, 19.46], [-2.31, 8.16, 19.46], [-2.31, 9.79, 21.77], [-4.62, 11.42, 21.77], [-4.62, 6.53, 24.08], [-2.31, 8.16, 24.08], [-2.31, 9.69, 26.51], [-4.63, 11.34, 26.33], [-4.43, 7.18, 27.86], [-2.27, 8.43, 29.07], [2.3, 3.73, 8.54], [-0.0, 5.04, 7.73], [-4.62, 12.99, 10.15], [-6.93, 8.11, 10.28], [2.31, 3.26, 12.54], [0.0, 4.9, 12.54], [0.0, 6.53, 14.85], [-6.92, 8.16, 14.85], [2.31, 3.26, 17.15], [0.0, 4.9, 17.15], [0.0, 0.0, 19.46], [-6.92, 8.16, 19.46], [-6.92, 9.79, 21.77], [0.0, 4.9, 21.77], [0.0, 0.0, 24.08], [-6.92, 8.16, 24.08], [2.26, 3.21, 26.44], [-0.02, 4.9, 26.4], [0.01, 0.42, 28.07], [-6.84, 8.2, 28.8], [-2.31, 3.73, 8.54], [-4.62, 5.04, 7.73], [-0.0, 6.46, 10.15], [2.3, 8.11, 10.28], [-2.31, 3.26, 12.54], [-4.62, 4.9, 12.54], [-4.62, 6.53, 14.85], [2.31, 8.16, 14.85], [-2.31, 3.26, 17.15], [-4.62, 4.9, 17.15], [0.0, 6.53, 19.46], [2.31, 8.16, 19.46], [-2.31, 3.26, 21.77], [-4.62, 4.9, 21.77], [0.0, 6.53, 24.08], [2.31, 8.16, 24.08], [-2.31, 3.21, 26.43], [-4.62, 4.85, 26.35], [-0.06, 7.01, 28.2], [-2.3, 1.77, 28.86], [-1.86, 8.64, 52.7], [-1.0, 4.97, 51.22], [1.34, 8.28, 51.07], [-3.04, 6.99, 51.22], [-4.4, 5.06, 49.71], [-2.07, 8.34, 49.09], [1.55, 8.56, 47.5], [-0.76, 5.3, 47.5], [-0.76, 10.2, 47.5], [-1.91, 8.56, 45.62], [-4.22, 5.3, 45.62], [-0.76, 5.3, 43.73], [1.55, 8.56, 43.73], [-3.07, 6.93, 43.73], [-4.22, 5.3, 41.85], [-1.91, 8.56, 41.85], [1.55, 8.56, 39.96], [-0.76, 5.3, 39.96], [-0.76, 10.2, 39.96], [-1.91, 8.56, 38.08], [-4.22, 5.3, 38.08], [-0.76, 5.3, 36.19], [1.55, 8.56, 36.19], [-3.07, 6.93, 36.19], [-4.39, 5.13, 34.48], [-2.29, 8.32, 33.85], [1.24, 8.12, 32.55], [-1.13, 5.21, 32.69], [-0.76, 10.15, 32.51], [-4.25, 4.89, 30.65], [2.75, 5.38, 52.7], [-5.61, 8.23, 51.22], [-3.28, 11.54, 51.07], [1.58, 3.73, 51.22], [0.21, 1.79, 49.71], [2.54, 5.08, 49.09], [-3.07, 11.83, 47.5], [-5.37, 8.56, 47.5], [3.86, 6.93, 47.5], [2.7, 5.3, 45.62], [0.4, 2.04, 45.62], [-5.37, 8.56, 43.73], [-3.07, 11.83, 43.73], [1.55, 3.67, 43.73], [0.4, 2.04, 41.85], [2.7, 5.3, 41.85], [-3.07, 11.83, 39.96], [-5.37, 8.56, 39.96], [3.86, 6.93, 39.96], [2.7, 5.3, 38.08], [0.4, 2.04, 38.08], [-5.37, 8.56, 36.19], [-3.07, 11.83, 36.19], [1.55, 3.67, 36.19], [0.25, 1.64, 34.73], [2.51, 4.91, 33.89], [-3.25, 11.66, 32.21], [-5.72, 8.12, 32.7], [3.86, 6.95, 32.63], [0.24, 2.45, 31.41]], "largest_force_eV_per_A": 0.053}, "notes_on_the_results": {"warnings": ["Rb₃AuO's bare levels, and so the dipole, are those of its partly filled plane, and may be far from a real surface's. So may the line-up, where the crystals hardly bond.", "In r²SCAN's narrower gaps the two crystals' bands overlap, so charge that passes between them may make the offsets too small."]}, "run_times": ["structure search with the learned potential PET-MAD and D3 (120 atoms): 143 s on 16 vCPUs (AMD EPYC).", "r²SCAN+rVV10 potentials and edges of a bulk crystal in our DFT code, 2 runs (2 to 5 atoms): 4 to 10 s each on 16 vCPUs (AMD EPYC, Intel Xeon).", "HSE06 band edges of a bulk crystal in our DFT code, 2 runs (2 to 5 atoms): 9 s each on 16 vCPUs (AMD EPYC).", "r²SCAN+rVV10 relaxation of a slab in our DFT code, 3 runs (60 to 120 atoms): 35 to 413 s each on 16 vCPUs (Intel Xeon).", "r²SCAN+rVV10 single point of a slab in our DFT code, 3 runs (60 to 120 atoms): 107 to 369 s each on 16 vCPUs (Intel Xeon)."]}